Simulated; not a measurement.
{"series": "Selective deposition: each precursor on a layer of SiMe₃(NMe₂) [(dimethylamino)trimethylsilane] on amorphous Al₂O₃ with 7.2 F per nm²", "what_changes": "the precursor", "about": "These values are gathered from the members' own records, and the series may have further members that aren't given here. A pair of members is compared in the methods that have both. The methods disagree on it if two put it in opposite orders, each by more than any stated margin, and it's otherwise too close to tell if one is within that margin. Signs are counted likewise. A percentage is null where the mean size is within the margin. Agreement between methods doesn't show that they're right.", "quantities": [{"quantity": "the whole precursor's adsorption energy on the full layer, in eV", "methods_and_checks": ["Plane-wave PAW DFT on slabs in the DFT code. Learned potentials proposed the structures, r²SCAN+rVV10 converged them, and any other method is a single point on those. Energies have no zero-point terms. Each member has the fastest of its searched reactions, by transition-state theory at 250 °C and 10 Pa, so the sort can change along the series. A product can fall back until its by-product leaves, or until a further step uses it up, which is assumed to take a second. An H atom that splits off an arriving molecule on a metal is assumed not to return. The layer is one packing in a small periodic cell, on an ideal slab, and a missing molecule repeats in every cell. A real layer has a range of gaps, and boundaries and dirt, and can spread aside to make room. A co-reactant can also change it, as by hydrolysing a silane's remaining ligands. So these numbers don't say whether a real film grows. No barrier in a layer has been checked against a measurement. Forty cases on layers were searched again, from another seed and with twice the effort. In r²SCAN+rVV10, 76 bound states moved by 0.06 eV on average (5% of the binding), and three were lower by 0.2 to 0.9 eV. 126 reactions' tops moved by 0.15 eV (13% of their mean distance from the gas's level): 12 were lower by 0.2 to 1.3 eV, and 14 higher by 0.2 to 1.0. So the fastest rate at 250 °C moved over a hundredfold on 17 of 75 faces. Both searches share their potentials and their rules for sites, and can miss the same path. These are calculated steps on ideal slabs, and no forecast of whether or where a film grows, even where the methods agree. A rule that we built on such steps called 22 of 50 published cases of selective deposition rightly (44%), where always saying “no selectivity” gets 25."], "members": [{"member": "Hf(NMe₂)₄ [tetrakis(dimethylamido)hafnium]", "r²SCAN+rVV10": -1.16, "rev-vdW-DF2": -0.84, "optB88-vdW": -1.34, "HSE06-D3(BJ)": -1.08}, {"member": "HfCl₄ [hafnium tetrachloride]", "r²SCAN+rVV10": -1.43, "rev-vdW-DF2": -1.14, "optB88-vdW": -1.41, "HSE06-D3(BJ)": -1.5, "ωB97M-V": -1.54}, {"member": "Ru(EtCp)₂ [bis(ethylcyclopentadienyl)ruthenium]", "r²SCAN+rVV10": -1.04, "rev-vdW-DF2": -0.99, "optB88-vdW": -1.42, "HSE06-D3(BJ)": -1.17}, {"member": "Ru(tmm)(CO)₃ [tricarbonyl(trimethylenemethane)ruthenium]", "r²SCAN+rVV10": -0.9, "rev-vdW-DF2": -0.73, "optB88-vdW": -1.09, "HSE06-D3(BJ)": -0.91, "ωB97M-V": -0.94}], "agreement": {"margin": 0.1, "all methods": {"on_each_member's_sign": {"agree": 4, "disagree": 0}, "on_each_pair's_order": {"agree": 3, "disagree": 1, "too_close_to_tell": 2}}, "rev-vdW-DF2 against r²SCAN+rVV10": {"on_each_member's_sign": {"agree": 4, "disagree": 0}, "on_each_pair's_order": {"agree": 5, "disagree": 1}, "mean_difference": 0.208, "mean_absolute_difference_as_percent_of_the_mean_size": 18.3, "mean_absolute_difference_in_changes_between_members_as_percent_of_their_mean_size": 54.4}, "optB88-vdW against r²SCAN+rVV10": {"on_each_member's_sign": {"agree": 4, "disagree": 0}, "on_each_pair's_order": {"agree": 3, "disagree": 0, "too_close_to_tell": 3}, "mean_difference": -0.183, "mean_absolute_difference_as_percent_of_the_mean_size": 17.0, "mean_absolute_difference_in_changes_between_members_as_percent_of_their_mean_size": 70.8}, "HSE06-D3(BJ) against r²SCAN+rVV10": {"on_each_member's_sign": {"agree": 4, "disagree": 0}, "on_each_pair's_order": {"agree": 5, "disagree": 0, "too_close_to_tell": 1}, "mean_difference": -0.0325, "mean_absolute_difference_as_percent_of_the_mean_size": 6.4, "mean_absolute_difference_in_changes_between_members_as_percent_of_their_mean_size": 40.4}, "ωB97M-V against r²SCAN+rVV10": {"on_each_member's_sign": {"agree": 2, "disagree": 0}, "on_each_pair's_order": {"agree": 1, "disagree": 0}, "mean_difference": -0.075, "mean_absolute_difference_as_percent_of_the_mean_size": 6.4, "mean_absolute_difference_in_changes_between_members_as_percent_of_their_mean_size": 13.2}}}, {"quantity": "the energy of the fastest reaction's top on the full layer, from the reactants, in eV"}]}